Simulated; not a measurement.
{"subject": "A substitution in water: the Si–O bond of SiH(GeH₃)₂–OH, attacked in water by OH⁻, with 3 further water molecules", "context": "The cluster is a free molecule that stands for one site of SiGe, with no lattice to hold it. The etchant is met in TMAH, KOH and ammonia baths. Clusters and etchants are crossed systematically, so this needn't be a workable etch, and one step's rate isn't a film's etch rate.", "cluster_smiles": "[GeH3][SiH:1]([GeH3])[OH:2]", "etchant_smiles": "[OH-:3]", "numbered_atoms": "1 is the centre, 2 leaves it, and 3 or an atom like it attacks. Protons on N, O, S and halogens are free to move, so the names are of the starting forms.", "total_charge": -1, "method": {"search": "A learned potential (OrbMol-v2), with a correction for the solvent that we fitted to DFT, searched at random for the complexes, intermediates and saddles, with protons passing directly or by way of the other molecules. It kept only paths on which the named etchant breaks the named bond, though a water may bind the centre too, and which leave the cluster's other bonds whole. So an attack by another of the molecules, on another bond or on a capping group may be faster. Most of that search ran on a quicker network that we taught to copy the potential, which then refined the lowest. All structures are closed shells, so no path by way of radicals, or of the solid's own electrons and holes, was searched.", "structures_and_vibrations": "B3LYP-D4 in PySCF, in a C-PCM continuum of water with SMD's radii (but at least 2 Å for metals), then converged the lowest candidates, followed each saddle downhill to both its ends by relaxations in short steps, and gave the vibrations, by differences of its forces. Its basis is def2-SVP on H to F, and def2-TZVP on heavier atoms without the main groups' f functions, with diffuse functions on N, chalcogens and halogens. Every structure, vibration and energy here is from DFT or beyond. ", "energies": "Final energies are single points by PySCF, in the def2-TZVPD basis with density fitting, in SMD's continuum of water at 25 °C, with SMD18's radii for Br and I and at least 2 Å for each metal. Elements past Kr have def2's scalar-relativistic core potentials, and there is no other relativity, no spin–orbit coupling and no counterpoise correction. The second continuum is C-PCM, with 1.2 times the van der Waals radii (1.32 Å for H, and at least 2.4 Å for metals) and no surface tensions. The values in a vacuum are on the same structures. There most ions with two or more negative charges don't bind their last electrons, which only the basis holds in.", "charges_and_bond_orders": "Charges, Wiberg's bond orders (both in intrinsic atomic orbitals) and frontier levels are ωB97M-V's in SMD. Atoms are numbered by their lines in that point's own structure, and angles are in degrees.", "free_energies": "A free energy adds to each method's energy the zero-point and thermal terms of a rigid rotor and harmonic oscillator, with Grimme's free-rotor entropy for soft modes, at 1 mol/L. Each state is the lowest arrangement that was found for it, with no symmetry number or entropy of conformers, so values are for one bond. Changes of conformer and of hydrogen bonds, the moves of protons away from an intermediate's centre or within the reactants' and products' complexes, and a metal's uptake of water are all taken to be fast.", "barriers_and_rates": "The barrier is the largest rise in free energy along the path, from the separate reactants, their complex, or any intermediate that is reached before that rise's top. B3LYP-D4, with estimated thermal terms, judges which minima off the path are so reached. But where such a minimum seemed deep enough to raise the barrier, and its way in lay within about 30 kJ/mol of that top, ωB97M-V at 25 °C settles it for all methods. Every method's barrier is along the path that is lowest by ωB97M-V, which needn't be its own lowest. Rates are Eyring's, with no tunnelling or recrossing. The continuum is that of pure water at 25 °C at every temperature, which is a rough stand-in for a hot or concentrated bath, and its own entropy is counted in the energy. Bringing molecules together costs a gas's entropy here, so a barrier from the separate reactants probably grows too fast with temperature, by roughly 15 kJ/mol in 100 K, and these rates give no reliable activation energy."}, "known_errors": "These calculations missed their check against measurements, in every method. On 31 measured rates of molecules in water, ωB97M-V's barriers are 13 kJ/mol (17%) off on average, which is over a hundredfold in rate. It orders 49 of 53 clearly different pairs of molecules' rates rightly, but its differences are about as far off as the measured ones are large. Against 19 etch rates of Si, Ge and their compounds, each taken as one site's barrier, it's 27 kJ/mol (30%) off, and orders only 16 of 21 clear pairs rightly, so it doesn't predict selectivities. Its 22 activation energies are 30 kJ/mol (51%) too low on average. No molecule tested an oxidation, fluoride's attack on Si, or any bond of Si or Ge but Si–O, and nothing tested HfO₂, ZrO₂, a low-k film or any III–V compound but AlN. For Si–O bonds, ωB97M-V's barriers are 13 kJ/mol (19%) too high on average for four methylsiloxanes with H₃O⁺ and OH⁻, but 30 (30%) too low against six etch rates of silica. Water's own path also runs in such a bath, so a barrier above water's doesn't mean that this etchant slows the step. In our own tests, three new searches in place of the one, with an earlier and less thorough way of following them up, moved 102 barriers by 4 kJ/mol (6%) on average, 13 of them by over 10, and by at most 26. Converging and vibrating the structures again in a triple-zeta basis on every atom moved 21 smaller cases' barriers by 1.2 kJ/mol (1.4%) on average, and by at most 4. The forces leave out the grid's response. Adding it, on a finer grid, moved 34 structures' free energies by 0.3 kJ/mol on average (0.4% of a typical barrier), and by at most 3.", "separate_reactants": {"about": "The zero of every level is the cluster alone at 1 mol/L, and the etchant together with its waters at 1 mol/L, each in the continuum.", "cluster": {"centre": "Si2", "centre's_charge": 0.78, "centre's_neighbours": [{"atoms": "Si2–O1", "group": "OH, which leaves", "length_ang": 1.675, "bond_order": 0.74, "charge": -0.91, "hydrogen_bonds_accepted": 0}, {"atoms": "Si2–Ge3", "group": "GeH₃", "length_ang": 2.397, "bond_order": 0.95, "charge": 0.18, "angle_from_the_leaving_atom": 112}, {"atoms": "Si2–Ge4", "group": "GeH₃", "length_ang": 2.397, "bond_order": 0.95, "charge": 0.18, "angle_from_the_leaving_atom": 111}, {"atoms": "Si2–H6", "group": "H", "length_ang": 1.485, "bond_order": 0.93, "charge": -0.14, "angle_from_the_leaving_atom": 104}], "highest_filled_eV": -9.087, "lowest_empty_eV": 0.9}, "etchant_with_its_waters": {"molecules": "OH⁻ + 3 H₂O", "highest_filled_eV": -9.85}}, "mechanism": "associative: the centre takes a new group, and the bond breaks afterwards", "lowest_path_found": [{"point": "the reactants' complex", "molecules": "Ge₂SiH₇O⁻ + 4 H₂O", "free_energy_at_25_C_kJ_per_mol": {"ωB97M-V": -17.1, "PBE0-D3(BJ)": -18.9, "r²SCAN-D4": -21.9, "LC-ωPBE-D3(BJ)": -13.4, "ωB97M-V in C-PCM": -19.7}, "energy_without_thermal_terms_by_ωB97M-V_kJ_per_mol": -77.9, "centre": "Si2", "centre's_charge": 0.81, "centre's_neighbours": [{"atoms": "Si2–O4", "group": "O, which leaves", "length_ang": 1.616, "bond_order": 0.9, "charge": -1.02, "hydrogen_bonds_accepted": 3}, {"atoms": "Si2–Ge1", "group": "GeH₃", "length_ang": 2.404, "bond_order": 0.92, "charge": 0.14, "angle_from_the_leaving_atom": 112}, {"atoms": "Si2–Ge3", "group": "GeH₃", "length_ang": 2.404, "bond_order": 0.92, "charge": 0.14, "angle_from_the_leaving_atom": 112}, {"atoms": "Si2–H12", "group": "H", "length_ang": 1.499, "bond_order": 0.88, "charge": -0.19, "angle_from_the_leaving_atom": 113}], "imaginary_modes_counted_as_real_per_cm": ["6i"]}, {"point": "saddle 1", "what": "Between the two ends of its descents, Si2–O8 forms.", "unstable_mode_per_cm": "82i", "that_mode_mostly_changes": ["Si2–O8"], "free_energy_at_25_C_kJ_per_mol": {"ωB97M-V": 34.5, "PBE0-D3(BJ)": 39.8, "r²SCAN-D4": 32.3, "LC-ωPBE-D3(BJ)": 41.9, "ωB97M-V in C-PCM": 29.9}, "energy_without_thermal_terms_by_ωB97M-V_kJ_per_mol": -38.0, "centre": "Si2", "centre's_charge": 0.79, "centre's_neighbours": [{"atoms": "Si2–O4", "group": "OH, which leaves", "length_ang": 1.677, "bond_order": 0.74, "charge": -0.9, "hydrogen_bonds_accepted": 0}, {"atoms": "Si2–Ge1", "group": "GeH₃", "length_ang": 2.388, "bond_order": 0.94, "charge": 0.18, "angle_from_the_leaving_atom": 116}, {"atoms": "Si2–Ge3", "group": "GeH₃", "length_ang": 2.388, "bond_order": 0.94, "charge": 0.18, "angle_from_the_leaving_atom": 116}, {"atoms": "Si2–O8", "group": "OH", "length_ang": 2.565, "bond_order": 0.12, "charge": -0.92, "hydrogen_bonds_accepted": 2, "angle_from_the_leaving_atom": 77}, {"atoms": "Si2–H12", "group": "H", "length_ang": 1.504, "bond_order": 0.86, "charge": -0.2, "angle_from_the_leaving_atom": 98}]}, {"point": "intermediate 1", "what": "an adduct", "molecules": "Ge₂SiH₉O₂⁻ + 3 H₂O", "free_energy_at_25_C_kJ_per_mol": {"ωB97M-V": -6.2, "PBE0-D3(BJ)": 3.8, "r²SCAN-D4": 0.2, "LC-ωPBE-D3(BJ)": 14.2, "ωB97M-V in C-PCM": -10.9}, "energy_without_thermal_terms_by_ωB97M-V_kJ_per_mol": -69.0, "centre": "Si2", "centre's_charge": 1.11, "centre's_neighbours": [{"atoms": "Si2–O4", "group": "OH, which leaves", "length_ang": 1.736, "bond_order": 0.58, "charge": -0.86, "hydrogen_bonds_accepted": 2}, {"atoms": "Si2–Ge1", "group": "GeH₃", "length_ang": 2.94, "bond_order": 0.4, "charge": -0.25, "angle_from_the_leaving_atom": 178}, {"atoms": "Si2–Ge3", "group": "GeH₃", "length_ang": 2.382, "bond_order": 0.93, "charge": 0.15, "angle_from_the_leaving_atom": 97}, {"atoms": "Si2–O8", "group": "OH", "length_ang": 1.688, "bond_order": 0.69, "charge": -0.88, "hydrogen_bonds_accepted": 1, "angle_from_the_leaving_atom": 95}, {"atoms": "Si2–H12", "group": "H", "length_ang": 1.482, "bond_order": 0.86, "charge": -0.19, "angle_from_the_leaving_atom": 100}]}, {"point": "saddle 2", "what": "Between the two ends of its descents, Si2–O4 breaks and H18 moves from O6 to O4.", "unstable_mode_per_cm": "71i", "that_mode_mostly_changes": ["Si2–O4"], "free_energy_at_25_C_kJ_per_mol": {"ωB97M-V": 37.5, "PBE0-D3(BJ)": 42.8, "r²SCAN-D4": 35.0, "LC-ωPBE-D3(BJ)": 45.0, "ωB97M-V in C-PCM": 32.1}, "energy_without_thermal_terms_by_ωB97M-V_kJ_per_mol": -35.1, "centre": "Si2", "centre's_charge": 0.79, "centre's_neighbours": [{"atoms": "Si2–O4", "group": "OH, which leaves", "length_ang": 2.576, "bond_order": 0.12, "charge": -0.92, "hydrogen_bonds_accepted": 2}, {"atoms": "Si2–Ge1", "group": "GeH₃", "length_ang": 2.389, "bond_order": 0.94, "charge": 0.18, "angle_from_the_leaving_atom": 78}, {"atoms": "Si2–Ge3", "group": "GeH₃", "length_ang": 2.389, "bond_order": 0.94, "charge": 0.18, "angle_from_the_leaving_atom": 79}, {"atoms": "Si2–O6", "group": "OH", "length_ang": 1.677, "bond_order": 0.74, "charge": -0.9, "hydrogen_bonds_accepted": 0, "angle_from_the_leaving_atom": 76}, {"atoms": "Si2–H12", "group": "H", "length_ang": 1.504, "bond_order": 0.87, "charge": -0.2, "angle_from_the_leaving_atom": 174}]}, {"point": "the products' complex", "molecules": "Ge₂SiH₇O⁻ + 4 H₂O", "free_energy_at_25_C_kJ_per_mol": {"ωB97M-V": -16.1, "PBE0-D3(BJ)": -17.9, "r²SCAN-D4": -20.9, "LC-ωPBE-D3(BJ)": -12.4, "ωB97M-V in C-PCM": -18.9}, "energy_without_thermal_terms_by_ωB97M-V_kJ_per_mol": -77.9, "centre": "Si2", "centre's_charge": 0.81, "centre's_neighbours": [{"atoms": "Si2–O4", "group": "OH₂, which leaves", "length_ang": 5.113, "bond_order": 0, "charge": -0.88, "hydrogen_bonds_accepted": 0}, {"atoms": "Si2–Ge1", "group": "GeH₃", "length_ang": 2.404, "bond_order": 0.92, "charge": 0.14}, {"atoms": "Si2–Ge3", "group": "GeH₃", "length_ang": 2.404, "bond_order": 0.92, "charge": 0.14}, {"atoms": "Si2–O5", "group": "O", "length_ang": 1.616, "bond_order": 0.9, "charge": -1.02, "hydrogen_bonds_accepted": 3}, {"atoms": "Si2–H12", "group": "H", "length_ang": 1.499, "bond_order": 0.88, "charge": -0.19}], "imaginary_modes_counted_as_real_per_cm": ["83i"]}], "barrier": {"at_25_C_kJ_per_mol": {"ωB97M-V": 54.6, "PBE0-D3(BJ)": 61.7, "r²SCAN-D4": 56.9, "LC-ωPBE-D3(BJ)": 58.5, "ωB97M-V in C-PCM": 51.7}, "range_over_the_methods_kJ_per_mol": 10.0, "that_range_as_percent_of_ωB97M-V's_barrier": 18, "by_ωB97M-V_it_runs": "from the reactants' complex to saddle 2", "its_parts_by_ωB97M-V_kJ_per_mol": {"energy_in_a_vacuum": 32.1, "the_continuum": 10.7, "zero_point_energy": 0.7, "thermal_enthalpy": -5.5, "minus_T_times_entropy": 16.6}, "the_same_rise_by_the_structures'_B3LYP-D4_kJ_per_mol": 67.9}, "rates": [{"celsius": 25, "barrier_by_ωB97M-V_kJ_per_mol": 54.6, "log10_of_the_rate_per_second_with_1_mol_per_L_of_etchant": {"ωB97M-V": 3.2, "PBE0-D3(BJ)": 2.0, "r²SCAN-D4": 2.8, "LC-ωPBE-D3(BJ)": 2.6, "ωB97M-V in C-PCM": 3.7}, "log10_of_the_dilute_rate_constant_from_the_separate_reactants_by_ωB97M-V_L_per_mol_s": 6.2}, {"celsius": 80, "barrier_by_ωB97M-V_kJ_per_mol": 56.9, "log10_of_the_rate_per_second_with_1_mol_per_L_of_etchant": {"ωB97M-V": 4.4, "PBE0-D3(BJ)": 3.4, "r²SCAN-D4": 4.1, "LC-ωPBE-D3(BJ)": 3.9, "ωB97M-V in C-PCM": 4.9}}], "starts_in_the_search": 10073, "series": ["Si–OH, with H or GeH₃ on the centre, in which what changes is the number of GeH₃ groups on the centre", "SiH(GeH₃)₂–OH with each etchant"], "structures_ang": {"the separate cluster": ["O -0.888 0.195 2.021", "Si 0.234 -0.151 0.826", "Ge 0.859 1.815 -0.393", "Ge -0.575 -1.838 -0.672", "H -1.759 0.521 1.744", "H 1.406 -0.667 1.578", "H 1.937 1.473 -1.443", "H 1.424 2.909 0.540", "H -0.359 2.405 -1.136", "H -1.830 -1.343 -1.421", "H -0.950 -3.135 0.079", "H 0.502 -2.183 -1.724"], "the reactants' complex": ["Ge -0.658 -1.724 -2.296", "Si -0.554 0.450 -1.275", "Ge 1.550 1.422 -1.916", "O -0.725 0.374 0.330", "O 1.248 1.211 1.882", "O -0.943 -1.983 1.502", "O -2.564 1.814 1.586", "O 1.264 -1.319 3.112", "H 0.459 -2.656 -1.765", "H -1.998 -2.450 -2.023", "H -0.490 -1.661 -3.834", "H -1.616 1.278 -1.934", "H 1.727 2.869 -1.390", "H 1.727 1.483 -3.453", "H 2.746 0.608 -1.363", "H 2.014 1.363 1.309", "H 0.513 0.919 1.261", "H -0.879 -1.102 1.020", "H -0.750 -2.652 0.828", "H 1.369 -0.411 2.747", "H -2.078 2.555 1.976", "H 0.504 -1.670 2.595", "H -1.867 1.283 1.101"], "saddle 1": ["Ge -2.055 -1.313 1.382", "Si 0.152 -1.615 0.522", "Ge 1.876 -0.758 1.935", "O 0.349 -1.374 -1.125", "O -1.953 1.316 -1.558", "O 0.278 1.329 -3.268", "O 1.872 1.853 -1.013", "O -0.165 0.915 0.247", "H -2.622 -2.598 2.045", "H -3.043 -0.933 0.253", "H -2.133 -0.198 2.450", "H 0.361 -3.104 0.537", "H 1.359 0.300 2.936", "H 2.564 -1.864 2.781", "H 2.995 -0.089 1.102", "H 0.255 -0.444 -1.384", "H -2.514 0.527 -1.556", "H -0.573 1.301 -2.775", "H 0.939 1.511 -2.562", "H 2.603 1.247 -0.825", "H 1.092 1.502 -0.445", "H -0.343 1.321 1.106", "H -1.294 1.168 -0.784"], "intermediate 1": ["Ge -3.020 -1.464 0.317", "Si -0.662 -0.064 -0.741", "Ge -0.391 0.554 1.544", "O 0.696 0.818 -1.369", "O 2.394 -2.244 -0.103", "O 3.072 0.502 -0.001", "O 0.861 3.496 -0.615", "O -0.121 -1.574 -1.266", "H -3.246 -2.219 1.699", "H -4.206 -0.415 0.459", "H -3.790 -2.510 -0.606", "H -1.755 0.543 -1.536", "H 0.728 1.598 1.819", "H -1.705 1.144 2.104", "H -0.055 -0.694 2.391", "H 2.243 0.676 -0.507", "H 1.524 -2.099 -0.528", "H 2.895 0.871 0.878", "H 2.740 -1.332 0.009", "H 0.877 3.428 0.352", "H 0.798 2.560 -0.913", "H 0.866 0.718 -2.320", "H -0.742 -2.291 -1.067"], "saddle 2": ["Ge -2.460 1.416 0.452", "Si -0.149 1.431 1.055", "Ge 0.391 -0.154 2.760", "O -0.341 -0.779 -0.256", "O -0.616 -0.306 -2.773", "O 0.963 1.595 -0.189", "O 2.194 -0.395 -2.727", "O 1.998 -1.847 -0.333", "H -3.262 2.560 1.132", "H -3.163 0.097 0.846", "H -2.648 1.597 -1.072", "H 0.067 2.769 1.706", "H 0.431 0.489 4.173", "H 1.790 -0.773 2.524", "H -0.617 -1.322 2.838", "H -1.018 -1.337 0.151", "H -0.987 -1.089 -3.205", "H 1.005 0.808 -0.754", "H -0.587 -0.535 -1.772", "H 1.221 -0.339 -2.864", "H 2.268 -0.909 -1.891", "H 2.469 -1.516 0.445", "H 1.048 -1.462 -0.246"], "the products' complex": ["Ge 0.892 2.736 -0.037", "Si 0.479 0.718 1.203", "Ge 2.576 -0.446 1.371", "O -1.184 -1.918 -2.851", "O -0.664 -0.194 0.514", "O -2.949 -0.675 1.774", "O -0.035 -2.601 -0.377", "O -1.757 0.609 -1.756", "H -0.362 3.638 -0.149", "H 1.341 2.432 -1.487", "H 2.007 3.602 0.600", "H 0.120 1.146 2.594", "H 3.690 0.429 1.996", "H 3.090 -0.894 -0.020", "H 2.481 -1.729 2.234", "H -1.423 -1.001 -2.588", "H -0.745 -2.266 -2.042", "H -3.639 -0.427 1.141", "H -2.089 -0.483 1.298", "H 0.932 -2.641 -0.413", "H -0.243 -1.687 -0.009", "H -1.329 0.345 -0.885", "H -1.189 1.309 -2.111"]}, "run_times": ["search by a learned potential (OrbMol-v2) plus a model of solvation, 3 runs (11 to 23 atoms): 19 to 1,193 s each on 16 vCPUs (AMD EPYC).", "convergence of saddles, with the descents to their ends, by B3LYP-D4 in C-PCM water, in PySCF, 2 runs (23 atoms): 571 to 723 s each on 8 vCPUs (AMD EPYC, Intel Xeon).", "relaxation of the lowest candidates by B3LYP-D4 in C-PCM water, in PySCF, 4 runs (23 atoms): 135 to 439 s each on 8 vCPUs (AMD EPYC, Intel Xeon).", "vibrations by B3LYP-D4 in C-PCM water, in PySCF, 5 runs (23 atoms): 540 to 738 s each on 16 vCPUs (AMD EPYC, Intel Xeon).", "relaxation of the lowest candidates by B3LYP-D4 in C-PCM water, in PySCF, 3 runs (3 to 12 atoms): 17 to 108 s each on 4 vCPUs (AMD EPYC).", "vibrations by B3LYP-D4 in C-PCM water, in PySCF, 3 runs (3 to 12 atoms): 7 to 295 s each on 4 vCPUs (AMD EPYC).", "search by a learned potential (OrbMol-v2) plus a model of solvation (3 atoms): 10 s on 4 vCPUs (AMD EPYC).", "def2-TZVPD single points in PySCF, in four functionals in SMD water, and in ωB97M-V also in C-PCM and a vacuum, 8 runs (3 to 23 atoms): 18 to 763 s each on 4 vCPUs (AMD EPYC, Intel Xeon)."]}